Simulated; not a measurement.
{"reaction": "AlH2F + H2 → AlH3 + HF", "what": "Hydrogenolysis in the gas: one H of H2 takes the place of F on Al, and that leaves with the other.", "about": "One reaction of two uncharged molecules in the gas. The first is a precursor for atomic layer or chemical vapour deposition, a fragment of one or the product of its earlier exchanges, and the other a co-reactant, etchant, by-product or radical that it may meet. Such reactions run where doses overlap, and are only analogues of those on a surface. The reaction was listed by rule, so the same pair may react faster in another way, and its molecules may never have been made. Each is taken as a monomer, though some, such as BH3 and many of Al's, dimerise. Formulas show which atoms are joined, and no multiple bonds.", "method": {"program": "PySCF 2.15.1, in Gaussian basis sets with density fitting. Elements beyond Kr have scalar-relativistic core potentials, and lighter ones no relativity.", "search": "The learned potential OrbMol-v2 searched each molecule's shapes, conformers and spins. It sought the path from random guesses with the bonds half made, and by drawing the free molecules together, and followed each saddle down on both sides. Isomers of one complex are taken to interconvert freely.", "structures": "The lowest few forms of each molecule and the lowest path's saddles were relaxed in ωB97X-D3(BJ), in def2-TZVP with def2-SVP on C and H. So were that path's intermediates, and the reactants' complex and the deepest one where the potential binds them by over 34 kJ/mol, in one whole spin. That functional also gave the harmonic vibrations (by finite differences), the dipoles, the Mayer bond orders and the Hirshfeld charges, whose free atoms are spherical, spin-restricted Hartree–Fock ones.", "energies": "Single points on those structures in def2-TZVPD, with no counterpoise correction. ωB97M-V is the main method, and each molecule has the spin that is lowest in it. Open shells are unrestricted, and so is a singlet saddle, pair's complex or molecule with a partly filled d shell, where ωB97X-D3(BJ) finds that lower. Those states were tested for stability only in that functional, from which the others start. The d⁰ molecules of Cr, Ru and Os were tested too, unless a doubt says otherwise, but are taken as open shells only where all four functionals prefer that by 8 kJ/mol or more, since exact exchange favours it. Other singlet molecules are restricted and untested. r²SCAN has no exact exchange, and usually puts barriers too low. Spin–orbit coupling is left out, but for the levels of free O, OH and halogen atoms, which are from separate first-order PBE0 runs in our DFT code.", "CCSD(T)": "On restricted Hartree–Fock orbitals with a frozen core, in def2-TZVPP, plus MP2's change on going to def2-QZVPP. It isn't extrapolated to a complete basis. Transition metals' outer s and p shells, and the d shells of Ga to Br and In to I, are correlated in these valence bases with no counterpoise correction, which overbinds their saddles and complexes (by up to 26 kJ/mol, or 39%, in a few tests in MP2).", "thermal_terms": "Ideal gases at 1 bar, of rigid rotors with unscaled harmonic vibrations, each in one conformer. The entropy of modes under about 100 cm⁻¹ is damped by Grimme's formula. All the methods share these terms.", "rates": "Transition-state theory from the free reactants over each saddle, with Eckart's tunnelling. That is in series with their meeting, as hard spheres 5 Å across, and with the products' parting, by detailed balance with such a meeting (or for a single product, with its falling apart at kT/h). They're forward rates, in the limit of high pressure, with any complex in a steady state. An error of 10 kJ/mol changes one eightfold at 300 °C. The shared entropies' error can be tenfold too, and isn't in the spread."}, "known_errors": ["Against measurements on small molecules, ωB97M-V missed three of our five marks. Its reaction enthalpies are off by 7 kJ/mol on average (8%) in 27 cases with no transition metal, which passed, and by 20 (24%) in 14 with one, which missed. Its 16 rates of abstraction are off threefold on average, which passed. Its 12 other rates are off twentyfold, and their changes between like cases by 106%, which missed. The worst are its only two of transition metals: Ti(NMe2)4 with NH3 is ten million times too slow, for no known reason, and Fe(CO)4 with H2, which changes spin, 20,000 times too fast. Its 20 activation energies are off by 7 kJ/mol (42%), which missed. In that order CCSD(T), which lacks that Ti case, is off by 6%, 16%, elevenfold, eightfold and 21%. Four more cases have no calculated rate. Nearly all the rates are of silanes and germanes, and none is of Mo, W, Ru, Rh or Ir, nor of an exchange between centres, a silylation, an addition to an oxo or a transfer of O.", "In 47 random cases with a rate, most of them small, a separate search from other random starts gave one over ten times higher in 1 (2%), by 300,000 times, and over ten times lower in 2.", "DFT refines only the potential's lowest saddle for a stage, unless that fails. "], "molecules": {"AlH2F": {"spin": "singlet", "reacting_bonds": ["Al–F 1.66 Å, order 1.08"], "charges_e": ["Al +0.61"], "dipole_D": 1.37, "symmetry_number": 2}, "H2": {"spin": "singlet", "reacting_bonds": ["H–H 0.76 Å, order 1.00"], "dipole_D": 0.0, "symmetry_number": 2}, "AlH3": {"spin": "singlet", "reacting_bonds": ["Al–H 1.59 Å, order 0.95"], "charges_e": ["Al +0.49"], "dipole_D": 0.0, "symmetry_number": 6}, "HF": {"spin": "singlet", "reacting_bonds": ["H–F 0.93 Å, order 0.97"], "dipole_D": 1.9, "symmetry_number": 1}}, "reaction_enthalpy_at_298_K_kJ_mol": {"ωB97M-V": 176.7, "PW6B95-D3(BJ)": 178.0, "PBE0-D3(BJ)": 169.1, "r²SCAN-D4": 184.9, "CCSD(T)": 178.4, "range": "15.8 kJ/mol, 9% of their mean size", "signs": "agree"}, "of_which_zero_point_kJ_mol": 6.4, "reaction_entropy_at_298_K_J_mol_K": 9.3, "ωB97M-V_reaction_free_energy_at_1_bar_kJ_mol": {"100 °C": 173.2, "200 °C": 172.5, "300 °C": 171.9, "400 °C": 171.4}, "paths": [{"whole_spin": "singlet", "tries": 64, "path": "The lowest found. A lower one may exist.", "stages": [{"no_barrier": "On the potential the free products can fall together into the reactants' complex with no barrier. ωB97X-D3(BJ) single points at 20 places on that approach, from +0 to -188 kJ/mol over those molecules in their lowest spins, show none over 4 kJ/mol, though one between two of them wouldn't show, and that functional and basis tend to bind more than ωB97M-V does."}], "lowest_complexes_found": [{"what": "the products' complex", "enthalpy_over_the_free_reactants_at_298_K_kJ_mol": {"ωB97M-V": 139.2, "PW6B95-D3(BJ)": 141.0, "PBE0-D3(BJ)": 132.5, "r²SCAN-D4": 143.2, "range": "10.7 kJ/mol, 8% of their mean size", "signs": "agree"}, "entropy_at_298_K_J_mol_K": -93.1, "parting": ["Al–F 2.13 Å, order 0.28", "H–H 2.28 Å, order 0.00"], "forming": ["Al–H 1.61 Å, order 0.93", "H–F 0.94 Å, order 0.91"], "charge_on_the_first_reactants_atoms_e": -0.07}]}], "rates": {"no_saddle": "The methods enter only by the reaction's free energy, so their agreement says nothing of the rate's error.", "°C": [100, 200, 300, 400], "log10_rate_constant_cm3_per_molecule_and_s": {"ωB97M-V": [-33.4, -28.2, -24.8, -22.4], "PW6B95-D3(BJ)": [-33.6, -28.3, -24.9, -22.5], "PBE0-D3(BJ)": [-32.4, -27.3, -24.1, -21.8], "r²SCAN-D4": [-34.6, -29.1, -25.5, -23.0], "CCSD(T)": [-33.7, -28.4, -24.9, -22.5], "range": [2.2, 1.8, 1.4, 1.2]}, "ωB97M-V_log10_chance_per_collision": [-24.6, -19.4, -16.1, -13.7], "ωB97M-V_limited_at_300_°C_by": "the products' parting, so this is only a ceiling, and the need to line up can make the real rate far lower"}, "run_times": ["search over shapes, conformers and spins, with the learned potential OrbMol-v2, 4 runs (2 to 4 atoms): 10 to 13 s each on 4 vCPUs (AMD EPYC, Intel Xeon).", "ωB97X-D3(BJ) relaxations and vibrations, and single points in four functionals, in PySCF, 4 runs (2 to 4 atoms): 8 to 22 s each on 4 vCPUs (AMD EPYC).", "search for a reaction's path, with the learned potential OrbMol-v2 (6 atoms): 101 s on 16 vCPUs (AMD EPYC).", "ωB97X-D3(BJ) single points along a path, in PySCF (6 atoms): 85 s on 4 vCPUs (Intel Xeon).", "ωB97X-D3(BJ) relaxation of a complex, its vibrations, and single points in four functionals, in PySCF (6 atoms): 123 s on 4 vCPUs (Intel Xeon).", "CCSD(T) in a triple-zeta basis, and MP2 in that and a quadruple-zeta one, in PySCF, 4 runs (2 to 4 atoms): 4 to 49 s each on 4 vCPUs (AMD EPYC)."]}